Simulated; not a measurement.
{"series": "Core-level shifts of Zn in zinc-blende GaSb", "what_changes": "its site, its partner and the charge", "about": "These values are gathered from the members' own records, and the series may have further members that aren't given here. A pair of members is compared in the methods that have both. The methods disagree on it if two put it in opposite orders, each by more than any stated margin, and it's otherwise too close to tell if one is within that margin. Signs are counted likewise. A percentage is null where the mean size is within the margin. Agreement between methods doesn't show that they're right.", "quantities": [{"quantity": "its Zn 2p shift, against the line of Zn_Ga(-1) in the same crystal, in eV", "methods_and_checks": ["Each is a ΔSCF shift in VASP, with a whole core hole, on r²SCAN's structure in a cell of 216 sites, and is positive for a higher binding energy. A small v is a vacancy. This method missed its lab check: r²SCAN's shifts of hosts' atoms were a mean 56% off those measured for the same bonds at surfaces, at interfaces and in films, mostly too large at charged defects and too small at neutral ones, and its shifts of guests were 89% off. That of Si–H in silicon had the wrong sign, and no metal's line was checked. With one k-point, atoms that should be alike beside a deep defect in silicon can differ in their places and shifts, and the most shifted of them is the one given. This host's narrow gap probably gives it the same error."], "members": [{"member": "Ga_Sb–Zn_Ga(-1)", "note": "The Zn has 3 Sb at 2.58 Å.", "r²SCAN": 0.44, "HSE06": 0.51, "PBEsol": 0.33}, {"member": "Zn_Ga–H_i(0)", "note": "The Zn has 1 H at 1.82 Å and 3 Sb at 2.58 Å.", "r²SCAN": 0.55, "HSE06": 0.56, "PBEsol": 0.5}, {"member": "Zn_Ga–v_Sb(+2)", "note": "The Zn has 3 Sb at 2.57 Å.", "r²SCAN": 1.0, "HSE06": 1.05, "PBEsol": 0.91}, {"member": "Zn_Ga–v_Sb(0)", "note": "The Zn has 3 Sb at 2.57 Å.", "r²SCAN": 0.63, "HSE06": 0.68, "PBEsol": 0.55}], "agreement": {"margin": 0.1, "all methods": {"on_each_member's_sign": {"agree": 4, "disagree": 0}, "on_each_pair's_order": {"agree": 4, "disagree": 0, "too_close_to_tell": 2}}, "HSE06 against r²SCAN": {"on_each_member's_sign": {"agree": 4, "disagree": 0}, "on_each_pair's_order": {"agree": 4, "disagree": 0, "too_close_to_tell": 2}, "mean_difference": 0.045, "mean_absolute_difference_as_percent_of_the_mean_size": 6.9, "mean_absolute_difference_in_changes_between_members_as_percent_of_their_mean_size": 10.2}, "PBEsol against r²SCAN": {"on_each_member's_sign": {"agree": 4, "disagree": 0}, "on_each_pair's_order": {"agree": 5, "disagree": 0, "too_close_to_tell": 1}, "mean_difference": -0.0825, "mean_absolute_difference_as_percent_of_the_mean_size": 12.6, "mean_absolute_difference_in_changes_between_members_as_percent_of_their_mean_size": 10.8}}}]}